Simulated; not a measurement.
{"formula": "La4Cu3In", "space_group": "Pmm2", "property": "Bader charges", "method": {"name": "r²SCAN, with Bader's analysis of the density", "program": "our DFT code", "known_error": "In our tests on over 100 crystals, our DFT code's and VASP's mean charges of an element differed by 0.01 e in the median, and by about 0.3 e at most, in perchlorates, where our DFT code's match a calculation with all the electrons."}, "notes": ["Sites are numbered by element in the order of the structure's list, and are given only where an element's atoms differ by 0.05 e or more.", "A Bader charge is not an oxidation state: in a salt it's usually smaller, and in an alloy it also counts how the atoms share the space.", "Our own script averages the atoms' charges, and gives any maximum of the density on a bond between two like atoms of a non-metal or metalloid to those atoms.", "Electrons between the atoms, as in an electride, count as an atom's unless the density has a maximum there."], "structure": {"cell": {"a": 4.576, "b": 4.604, "c": 10.148}, "sites": [["La", "1a", 0, 0, 0], ["La", "1b", 0, 0.5, 0.5002], ["La", "1c", 0.5, 0, 0.3211], ["La", "1d", 0.5, 0.5, 0.7757], ["Cu", "1a", 0, 0, 0.6944], ["Cu", "1b", 0, 0.5, 0.2207], ["Cu", "1c", 0.5, 0, 0.5987], ["In", "1d", 0.5, 0.5, 0.0937]], "relaxed_in": "r²SCAN", "starting_structure": "a guess, made by putting other elements into a known structure and scaling its cell"}, "values": {"mean_charges_e": {"La": 1.11, "Cu": -1.1, "In": -1.13}, "charges_of_unlike_sites_e": {"La1": 1.21, "La2": 0.99, "La3": 1.1, "La4": 1.13}, "mean_basin_volumes_Å3": {"La": 27.4, "Cu": 24.0, "In": 32.5}}, "ground_state": {"method": "r²SCAN", "program": "our DFT code", "energy_above_hull_meV_per_atom": 62, "magnetic_order": "none"}, "repeats": [{"of": "Bader's analysis", "report": ["The program critic2 divided VASP's r²SCAN density of our DFT code's structure among the atoms by Bader's method.", "Bader charges, in e, as each element's mean: La +1.09, Cu −1.09 and In −1.12.", "Where an element's atoms differ, their charges by site are: La1 +1.20, La2 +0.98, La3 +1.09 and La4 +1.12."]}], "run_times": {"this_property": ["Our DFT code, r²SCAN single point with Bader charges (8 atoms, 432 k-points): 79 s on 4 vCPUs (Intel Xeon)."]}}